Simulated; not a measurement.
{"subject": "Diffusion of P in place of Si, with one Si vacancy, along the (110) twin boundary of NiSi (MnP type)", "series": ["Vacancies, alone or with a guest, diffusing along the (110) twin boundary of NiSi (MnP type), in which the moving element changes", "Diffusion of P in place of Si, with one Si vacancy, along grain boundaries of NiSi (MnP type), in which the boundary changes"], "method": "Plane-wave PAW r²SCAN, at a cutoff of 480 eV, with no spin–orbit coupling, zero-point energy, tunnelling or entropy. The periodic cell has 144 sites and one defect, 8.3 Å from its images. Its size is fixed, as are the atoms at its second boundary, 12.5 Å away. The perfect crystal's cell has 96 sites, and meshes that are about as dense. A learned potential proposed the defect's forms and the hops between them, some of several atoms at once, within about 4.5 Å of the boundary. An optimiser of ours then relaxed on r²SCAN's forces the forms that might be lowest, and the forms and saddles of the lowest routes, aiming at 0.03 eV/Å, on 6 k-points and with a Gaussian smearing of 0.25 eV. Those runs had no spin. It passed by those of the host's hops that the potential, corrected by the case's DFT results, put about 0.3 eV or more under their route's top. Hops in which atoms pass from site to site in a ring round the cell, or that take an antisite about half its width from the rest of the defect, were left out. Each relaxed hop was traced from end to end, in steps that move no atom by more than about 1 Å, so a short one may have no points but its ends and its top. No frequencies were calculated. Each energy is a single point on 36 k-points, with a search for lower electronic states, extrapolated from a smearing of 0.15 eV. There the program solves a few k-points and interpolates to the rest, and the search's trials take a coarser mesh. The other methods are such single points on r²SCAN's deciding structures, on 36 k-points, scaled to their own volume of NiSi: PBEsol (360 eV, lengths × 0.9978) and RPBE (360 eV, lengths × 1.0162). Lengths, charges and moments are r²SCAN's. A route is a chain of hops that carries P on without end, at least partly along the named direction, and its migration barrier is its highest point over that defect's lowest form. A guest and its vacancy or extra atom travel together, within about half the cell's width, so routes on which they part are left out. Of the host's atoms only Si was sent from site to site, so forms and routes with antisites weren't sought, though any that turned up count. They could raise or lower the barrier. Each migration barrier counts from the lowest state in its own cell, so where the boundary binds the mover it can have a higher one than the crystal and still carry more.", "known_errors": "In random cases without a gap, a second search, twice as hard and on another potential, changed the easiest direction's value by 0.03 eV on average (2% of the mean value), and by over 0.1 eV in 4 of 32, and the other direction's by 0.02 eV on average (1% of the mean value), and by over 0.1 eV in 3 of 32. In tests, mostly of metals' grain boundaries, a new search in a cell of about twice the area changed the easiest direction's value by 0.15 eV on average (8% of the mean value), and by over 0.1 eV in 7 of 12, and the other direction's by 0.13 eV on average (6% of the mean value), and by over 0.1 eV in 3 of 11. One ordered boundary or interface at 0 K isn't a real one, which is more disordered and has many routes. ", "lab_check": "Too few measurements could be compared to pass or fail our migration barriers in conducting compounds. The mean error of r²SCAN was 1.56 eV for 3 loosely measured activation energies of guests in films of TiN (205% of their size, with all of ours too high). Such measurements disagree widely, and a film may have open gaps between its grains.", "clean_boundary": {"method": "r²SCAN", "crystal": "MnP type", "disorientation_deg": 66.63, "energy_J_m2": 0.647, "excess_volume_A": -0.05, "work_of_separation_J_m2": 3.24, "roomiest_hole_radius_A": 1.94, "roomiest_hole_radius_in_the_bulk_A": 1.93, "repeat_in_coincidence_cells": 1, "found_by": "A search of 999 trials on interatomic potentials, ranked by the learned PET-MAD, varied the grains' slide, the boundary's number of atoms and its repeat, at the crystal's composition. r²SCAN relaxed the lowest candidates, and this is the lowest of those that ended soundly, or the simplest that ties with it."}, "in_the_perfect_crystal": [{"defect": "P in place of Si, with one Si vacancy", "searched": {"PET-MAD": {"starts": 53, "forms": 31, "paths": 213}, "r²SCAN": {"forms": 10, "paths": 4, "further_tops_looked_at": 3}}, "forms": [{"form": "A", "P": {"neighbours_A": {"Ni": [2.22, 2.23, 2.25, 2.3, 2.39, 2.42], "Si": [2.6]}, "next_atom_beyond_those_A": 3.15, "Voronoi_volume_A3": 12.7, "from_the_nearest_Si_site_A": 0.1, "Bader_charge_e": -0.32}, "emptiest_Si_site_before_it_was_emptied": {"neighbours_A": {"Ni": [2.26, 2.31, 2.31, 2.36, 2.39, 2.39], "Si": [2.65, 2.65]}, "next_atom_beyond_those_A": 3.16, "Voronoi_volume_A3": 12.3}, "nearest_atom_to_that_site_now_A": 2.26, "P_to_that_A": 2.56, "over_the_lowest_form_eV": {"r²SCAN": 0.0}}, {"form": "B", "P": {"neighbours_A": {"Ni": [2.18, 2.27, 2.28, 2.3, 2.35, 2.4], "Si": [2.65, 2.69]}, "next_atom_beyond_those_A": 3.19, "Voronoi_volume_A3": 12.1, "from_the_nearest_Si_site_A": 0.1, "Bader_charge_e": -0.35}, "emptiest_Si_site_before_it_was_emptied": {"neighbours_A": {"Ni": [2.26, 2.31, 2.31, 2.36, 2.39, 2.39], "Si": [2.65, 2.65]}, "next_atom_beyond_those_A": 3.16, "Voronoi_volume_A3": 12.3}, "nearest_atom_to_that_site_now_A": 2.25, "P_to_that_A": 3.24, "over_the_lowest_form_eV": {"r²SCAN": 0.06}}, {"form": "C", "P": {"neighbours_A": {"Ni": [2.21, 2.23, 2.27, 2.3, 2.35, 2.36]}, "next_atom_beyond_those_A": 2.68, "Voronoi_volume_A3": 11.9, "from_the_nearest_Si_site_A": 0.07, "Bader_charge_e": -0.33}, "emptiest_Si_site_before_it_was_emptied": {"neighbours_A": {"Ni": [2.26, 2.31, 2.31, 2.36, 2.39, 2.39], "Si": [2.65, 2.65]}, "next_atom_beyond_those_A": 3.16, "Voronoi_volume_A3": 12.3}, "nearest_atom_to_that_site_now_A": 2.27, "P_to_that_A": 3.3, "over_the_lowest_form_eV": {"r²SCAN": 0.09}}, {"form": "D", "P": {"neighbours_A": {"Ni": [2.2, 2.21, 2.27, 2.31, 2.35, 2.38], "Si": [2.66, 2.68]}, "next_atom_beyond_those_A": 3.19, "Voronoi_volume_A3": 11.9, "from_the_nearest_Si_site_A": 0.06, "Bader_charge_e": -0.31}, "emptiest_Si_site_before_it_was_emptied": {"neighbours_A": {"Ni": [2.26, 2.31, 2.31, 2.36, 2.39, 2.39], "Si": [2.65, 2.65]}, "next_atom_beyond_those_A": 3.16, "Voronoi_volume_A3": 12.3}, "nearest_atom_to_that_site_now_A": 2.24, "P_to_that_A": 4.65, "over_the_lowest_form_eV": {"r²SCAN": 0.15}}], "main_hops": [{"hop": 1, "between_forms": ["A", "A"], "atoms_that_move_A": [["P", 2.47]], "P_at_the_top": {"neighbours_A": {"Ni": [2.1, 2.11]}, "next_atom_beyond_those_A": 2.39, "Voronoi_volume_A3": 14.0, "Bader_charge_e": -0.36}, "top_over_its_two_ends_eV": {"r²SCAN": [1.23, 1.23]}, "top_over_the_lowest_form_eV": {"r²SCAN": 1.23}}, {"hop": 2, "between_forms": ["A", "D"], "atoms_that_move_A": [["Si", 3.18]], "Si_at_the_top": {"neighbours_A": {"Ni": [2.17, 2.17, 2.2, 2.32], "Si": [2.3, 2.53]}, "next_atom_beyond_those_A": 2.94, "Voronoi_volume_A3": 13.2, "Bader_charge_e": 0.46}, "top_over_its_two_ends_eV": {"r²SCAN": [1.48, 1.33]}, "top_over_the_lowest_form_eV": {"r²SCAN": 1.48}}], "lowest_route_in_any_direction": {"hops_in_a_repeat": 14, "repeat_A": 3.35, "highest_hop": 2, "migration_barrier_eV": {"r²SCAN": 1.48, "PBEsol": 1.58, "RPBE": 1.38}}}], "at_the_boundary": [{"defect": "P in place of Si, with one Si vacancy", "searched": {"PET-MAD": {"starts": 146, "forms": 124, "paths": 428}, "r²SCAN": {"forms": 22, "paths": 6, "further_tops_looked_at": 3}}, "forms": [{"form": "A", "P": {"height_A": 0.92, "neighbours_A": {"Ni": [2.2, 2.22, 2.27, 2.33, 2.34], "Si": [2.48, 2.6]}, "next_atom_beyond_those_A": 3.07, "Voronoi_volume_A3": 12.7, "from_the_nearest_Si_site_A": 0.14, "Bader_charge_e": -0.42}, "emptiest_Si_site_before_it_was_emptied": {"height_A": 0.41, "neighbours_A": {"Ni": [2.31, 2.33, 2.35, 2.35, 2.44, 2.64, 2.64], "Si": [2.5, 2.6, 2.66]}, "next_atom_beyond_those_A": 3.26, "Voronoi_volume_A3": 11.8}, "nearest_atom_to_that_site_now_A": 2.26, "P_to_that_A": 2.46, "over_the_lowest_form_eV": {"r²SCAN": 0.0}}, {"form": "B", "P": {"height_A": 0.87, "neighbours_A": {"Ni": [2.22, 2.23, 2.25, 2.29, 2.35], "Si": [2.61, 2.72]}, "next_atom_beyond_those_A": 3.2, "Voronoi_volume_A3": 13.4, "from_the_nearest_Si_site_A": 0.16, "Bader_charge_e": -0.31}, "emptiest_Si_site_before_it_was_emptied": {"height_A": 0.41, "neighbours_A": {"Ni": [2.31, 2.33, 2.35, 2.35, 2.44, 2.64, 2.64], "Si": [2.5, 2.6, 2.66]}, "next_atom_beyond_those_A": 3.26, "Voronoi_volume_A3": 11.8}, "nearest_atom_to_that_site_now_A": 2.35, "P_to_that_A": 2.35, "over_the_lowest_form_eV": {"r²SCAN": 0.02}}, {"form": "C", "P": {"height_A": 1.92, "neighbours_A": {"Ni": [2.23, 2.24, 2.28, 2.31, 2.33, 2.34], "Si": [2.66, 2.66]}, "next_atom_beyond_those_A": 3.03, "Voronoi_volume_A3": 11.7, "from_the_nearest_Si_site_A": 0.13, "Bader_charge_e": -0.4}, "emptiest_Si_site_before_it_was_emptied": {"height_A": 0.97, "neighbours_A": {"Ni": [2.28, 2.29, 2.29, 2.31, 2.33], "Si": [2.5, 2.54, 2.6]}, "next_atom_beyond_those_A": 3.17, "Voronoi_volume_A3": 12.1}, "nearest_atom_to_that_site_now_A": 2.23, "P_to_that_A": 3.17, "over_the_lowest_form_eV": {"r²SCAN": 0.23}}, {"form": "D", "P": {"height_A": 1.92, "neighbours_A": {"Ni": [2.21, 2.24, 2.27, 2.3, 2.33, 2.41], "Si": [2.6, 2.72]}, "next_atom_beyond_those_A": 3.19, "Voronoi_volume_A3": 11.7, "from_the_nearest_Si_site_A": 0.08, "Bader_charge_e": -0.38}, "emptiest_Si_site_before_it_was_emptied": {"height_A": 0.97, "neighbours_A": {"Ni": [2.28, 2.29, 2.29, 2.31, 2.33], "Si": [2.5, 2.54, 2.6]}, "next_atom_beyond_those_A": 3.17, "Voronoi_volume_A3": 12.1}, "nearest_atom_to_that_site_now_A": 2.21, "P_to_that_A": 5.39, "over_the_lowest_form_eV": {"r²SCAN": 0.24}}, {"form": "E", "P": {"height_A": 1.01, "neighbours_A": {"Ni": [2.22, 2.24, 2.26, 2.26, 2.27], "Si": [2.51, 2.52, 2.68]}, "next_atom_beyond_those_A": 3.2, "Voronoi_volume_A3": 11.8, "from_the_nearest_Si_site_A": 0.05, "Bader_charge_e": -0.45}, "emptiest_Si_site_before_it_was_emptied": {"height_A": 1.93, "neighbours_A": {"Ni": [2.28, 2.29, 2.3, 2.34, 2.36, 2.4], "Si": [2.59, 2.66]}, "next_atom_beyond_those_A": 3.16, "Voronoi_volume_A3": 12.0}, "nearest_atom_to_that_site_now_A": 2.21, "P_to_that_A": 3.23, "over_the_lowest_form_eV": {"r²SCAN": 0.36}}, {"form": "F", "P": {"height_A": 1.9, "neighbours_A": {"Ni": [2.22, 2.24, 2.26, 2.28, 2.34, 2.37], "Si": [2.61, 2.69]}, "next_atom_beyond_those_A": 3.22, "Voronoi_volume_A3": 11.6, "from_the_nearest_Si_site_A": 0.08, "Bader_charge_e": -0.39}, "emptiest_Si_site_before_it_was_emptied": {"height_A": 1.93, "neighbours_A": {"Ni": [2.28, 2.29, 2.3, 2.34, 2.36, 2.4], "Si": [2.59, 2.66]}, "next_atom_beyond_those_A": 3.16, "Voronoi_volume_A3": 12.0}, "nearest_atom_to_that_site_now_A": 2.22, "P_to_that_A": 5.58, "over_the_lowest_form_eV": {"r²SCAN": 0.53}}], "main_hops": [{"hop": 1, "between_forms": ["E", "C"], "atoms_that_move_A": [["P", 3.14]], "P_at_the_top": {"height_A": 1.67, "neighbours_A": {"Ni": [2.13, 2.15, 2.15, 2.24], "Si": [2.25, 2.49]}, "next_atom_beyond_those_A": 2.94, "Voronoi_volume_A3": 12.2, "Bader_charge_e": -0.67}, "top_over_its_two_ends_eV": {"r²SCAN": [1.47, 1.6]}, "top_over_the_lowest_form_eV": {"r²SCAN": 1.83}}, {"hop": 2, "between_forms": ["D", "F"], "atoms_that_move_A": [["Si", 3.14]], "Si_at_the_top": {"height_A": 1.61, "neighbours_A": {"Ni": [2.16, 2.18, 2.18, 2.3], "Si": [2.3, 2.51]}, "next_atom_beyond_those_A": 2.93, "Voronoi_volume_A3": 12.6, "Bader_charge_e": 0.46}, "top_over_its_two_ends_eV": {"r²SCAN": [1.62, 1.34]}, "top_over_the_lowest_form_eV": {"r²SCAN": 1.86}}], "lowest_route_along_[001]": {"hops_in_a_repeat": 27, "repeat_A": {"[001]": 5.57, "[1-10]": 6.11}, "highest_hop": 2, "migration_barrier_eV": {"r²SCAN": 1.86, "PBEsol": 1.88, "RPBE": 1.71}}, "lowest_route_along_[1-10]": {"hops_in_a_repeat": 27, "repeat_A": {"[001]": 5.57, "[1-10]": 6.11}, "highest_hop": 2, "migration_barrier_eV": {"r²SCAN": 1.86, "PBEsol": 1.88, "RPBE": 1.71}}}], "result": {"in the perfect crystal": {"migration_barrier_eV": {"r²SCAN": 1.48, "PBEsol": 1.58, "RPBE": 1.38}}, "along [001]": {"migration_barrier_eV": {"r²SCAN": 1.86, "PBEsol": 1.88, "RPBE": 1.71}}, "along [1-10]": {"migration_barrier_eV": {"r²SCAN": 1.86, "PBEsol": 1.88, "RPBE": 1.71}}, "segregation_energy_eV_negative_if_bound": {"r²SCAN": -0.73, "PBEsol": -0.77, "RPBE": -0.66}, "easiest_top_over_the_lowest_state_in_the_perfect_crystal_eV": {"r²SCAN": 1.13, "PBEsol": 1.1, "RPBE": 1.05}, "easiest_direction_less_the_perfect_crystal_eV": {"r²SCAN": 0.38, "PBEsol": 0.3, "RPBE": 0.33}, "agreement": "The methods agree on the sign. In r²SCAN, PBEsol and RPBE the migration barrier is higher along the boundary. They span 0.08 eV, or 21% of the largest.", "with_the_segregation_energy_counted": {"about": "That difference plus the segregation energy is the change in the activation energy of the flux that this defect carries, while it's dilute and in equilibrium with the perfect crystal. A strongly bound one soon fills its sites, and then gains less. Another defect may carry more.", "easiest_direction_less_the_perfect_crystal_eV": {"r²SCAN": -0.35, "PBEsol": -0.48, "RPBE": -0.33}, "agreement": "The methods agree on the sign. In r²SCAN, PBEsol and RPBE that flux has a lower activation energy along the boundary. They span 0.15 eV, or 31% of the largest."}, "log10_rates": {"about": "The common logarithm of (kT/h) exp(−E/kT), per second, with that migration barrier as E. The prefactor is assumed, and entropies and correlation are left out, so it may be off by a few powers of ten. It's for a defect that is already there.", "at_100_C": {"easiest direction": {"r²SCAN": -12.2, "PBEsol": -12.5, "RPBE": -10.2, "spread": 2.3}, "perfect crystal": {"r²SCAN": -7.1, "PBEsol": -8.4, "RPBE": -5.7, "spread": 2.7}}, "at_400_C": {"easiest direction": {"r²SCAN": -0.8, "PBEsol": -0.9, "RPBE": 0.3, "spread": 1.2}, "perfect crystal": {"r²SCAN": 2.1, "PBEsol": 1.3, "RPBE": 2.8, "spread": 1.5}}}}, "structures": {"of": "P in place of Si, with one Si vacancy, at the boundary, relaxed in r²SCAN", "cell_A": [[5.5689, 6.1081, 0.0], [-5.5689, 6.1081, 0.0], [0.0, 0.0, 25.0817]], "boundary_at_z_A": 12.54, "symbols": "Ni Ni Ni Ni Ni Ni Ni Ni Ni Ni Ni Ni Si Si Si Si Si Si Si Si Si Si Si Si Ni Ni Ni Ni Ni Ni Ni Ni Ni Ni Ni Ni Ni Ni Ni Ni Ni Ni Ni Ni Ni Ni Ni Ni Ni Ni Ni Ni Ni Ni Ni Ni Ni Ni Ni Ni Ni Ni Ni Ni Ni Ni Ni Ni Ni Ni Ni Ni Ni Ni Ni Ni Ni Ni Ni Ni Ni Ni Ni Ni Si Si Si Si Si Si Si Si Si Si Si Si Si Si Si Si Si Si Si Si Si Si Si Si Si Si Si Si Si Si Si Si Si Si Si Si Si Si Si Si Si Si Si Si Si Si Si Si Si Si Si Si Si Si Si Si Si Si P", "lowest_form_A": [[5.26, 5.53, 0.01], [3.11, 4.83, 1.3], [0.39, 1.62, 1.34], [3.17, 4.68, 23.75], [0.33, 1.78, 23.78], [2.47, 2.48, 25.08], [5.26, 11.64, 0.01], [3.11, 10.94, 1.3], [0.39, 7.73, 1.34], [3.17, 10.78, 23.75], [0.33, 7.89, 23.78], [2.47, 8.59, 25.08], [4.61, 3.31, 0.41], [3.81, 0.9, 0.97], [0.95, 5.47, 1.93], [3.74, 2.42, 23.15], [1.02, 3.96, 24.11], [1.82, 0.26, 24.67], [4.61, 9.42, 0.41], [3.81, 7.01, 0.97], [0.95, 11.58, 1.93], [3.74, 8.52, 23.15], [1.02, 10.06, 24.11], [1.82, 6.37, 24.67], [5.22, 3.76, 2.74], [2.46, 0.78, 2.87], [0.34, 5.9, 4.18], [3.13, 2.93, 4.21], [5.23, 1.93, 5.56], [2.45, 5.06, 5.6], [0.34, 4.04, 6.99], [3.13, 1.06, 7.03], [5.22, 0.08, 8.39], [2.46, 3.19, 8.41], [0.32, 2.21, 9.68], [3.14, 5.35, 9.82], [2.37, 1.46, 11.24], [5.25, 4.21, 11.25], [3.12, 3.59, 12.54], [0.35, 0.57, 12.54], [2.41, 1.36, 13.96], [5.22, 4.51, 13.85], [0.34, 2.37, 15.31], [3.12, 5.34, 15.38], [5.23, 0.21, 16.66], [2.45, 3.19, 16.73], [0.34, 4.15, 18.06], [3.14, 1.04, 18.12], [5.24, 2.04, 19.49], [2.44, 5.02, 19.53], [0.35, 6.0, 20.87], [3.13, 2.88, 20.91], [5.24, 3.85, 22.21], [2.44, 0.71, 22.34], [5.23, 9.86, 2.74], [2.46, 6.89, 2.87], [0.34, 12.01, 4.18], [3.13, 9.03, 4.21], [5.23, 8.05, 5.55], [2.45, 11.16, 5.59], [0.34, 10.16, 6.96], [3.12, 7.17, 7.02], [5.23, 6.18, 8.36], [2.44, 9.3, 8.41], [0.33, 8.33, 9.78], [3.11, 11.49, 9.76], [2.43, 7.48, 11.21], [5.3, 10.39, 11.3], [3.12, 9.66, 12.57], [0.35, 6.75, 12.52], [2.48, 7.39, 13.85], [5.21, 10.6, 13.89], [0.34, 8.47, 15.23], [3.13, 11.45, 15.32], [5.24, 6.31, 16.7], [2.44, 9.3, 16.71], [0.35, 10.27, 18.05], [3.12, 7.14, 18.11], [5.23, 8.14, 19.49], [2.45, 11.13, 19.53], [0.35, 12.11, 20.87], [3.13, 8.98, 20.9], [5.24, 9.96, 22.21], [2.44, 6.82, 22.34], [1.89, 3.08, 2.25], [4.67, 1.52, 3.28], [3.71, 5.15, 3.65], [0.94, 3.65, 4.67], [1.87, 1.21, 5.11], [4.64, 5.78, 6.09], [3.7, 3.33, 6.49], [0.94, 1.78, 7.47], [1.84, 5.46, 7.91], [4.66, 3.95, 8.92], [3.69, 1.47, 9.34], [0.89, 6.02, 10.34], [1.82, 3.66, 10.62], [3.8, 5.8, 12.12], [0.94, 2.8, 12.97], [1.75, 5.23, 13.46], [4.6, 0.64, 14.35], [3.71, 3.07, 14.79], [0.92, 4.6, 15.79], [1.86, 0.94, 16.19], [4.64, 2.45, 17.17], [3.72, 4.89, 17.61], [0.93, 0.32, 18.61], [1.86, 2.76, 19.0], [4.65, 4.29, 19.97], [3.73, 0.62, 20.42], [0.94, 2.12, 21.44], [1.88, 4.59, 21.8], [4.68, 0.03, 22.84], [1.89, 9.19, 2.25], [4.67, 7.63, 3.28], [3.72, 11.26, 3.65], [0.94, 9.75, 4.66], [1.86, 7.32, 5.11], [4.66, 11.87, 6.1], [3.7, 9.44, 6.49], [0.91, 7.9, 7.51], [1.84, 11.56, 7.89], [4.64, 10.08, 8.97], [3.69, 7.58, 9.28], [0.93, 12.14, 10.34], [1.91, 9.8, 10.66], [4.55, 8.24, 11.58], [0.99, 8.95, 12.95], [1.92, 11.38, 13.34], [4.66, 6.76, 14.46], [3.7, 9.15, 14.78], [0.93, 10.72, 15.76], [1.85, 7.07, 16.16], [4.62, 8.57, 17.2], [3.71, 11.01, 17.59], [0.92, 6.42, 18.59], [1.86, 8.87, 18.99], [4.64, 10.4, 19.97], [3.72, 6.72, 20.42], [0.93, 8.22, 21.44], [1.88, 10.7, 21.8], [4.68, 6.14, 22.84], [4.48, 2.04, 11.62]], "top_of_the_easiest_route_A": [[5.26, 5.53, 0.01], [3.11, 4.83, 1.3], [0.39, 1.62, 1.34], [3.17, 4.68, 23.75], [0.33, 1.78, 23.78], [2.47, 2.48, 25.08], [5.26, 11.64, 0.01], [3.11, 10.94, 1.3], [0.39, 7.73, 1.34], [3.17, 10.78, 23.75], [0.33, 7.89, 23.78], [2.47, 8.59, 25.08], [4.61, 3.31, 0.41], [3.81, 0.9, 0.97], [0.95, 5.47, 1.93], [3.74, 2.42, 23.15], [1.02, 3.96, 24.11], [1.82, 0.26, 24.67], [4.61, 9.42, 0.41], [3.81, 7.01, 0.97], [0.95, 11.58, 1.93], [3.74, 8.52, 23.15], [1.02, 10.06, 24.11], [1.82, 6.37, 24.67], [5.22, 3.76, 2.74], [2.45, 0.8, 2.87], [0.34, 5.93, 4.17], [3.12, 2.94, 4.22], [5.22, 1.97, 5.55], [2.45, 5.08, 5.59], [0.34, 4.08, 6.97], [3.12, 1.09, 7.02], [5.24, 0.1, 8.35], [2.43, 3.24, 8.43], [0.3, 2.26, 9.74], [3.09, 5.35, 9.89], [2.44, 1.46, 11.14], [5.25, 4.36, 11.25], [3.04, 3.66, 12.46], [0.36, 0.67, 12.37], [2.49, 1.36, 13.75], [5.1, 4.41, 13.81], [0.39, 2.33, 15.21], [3.13, 5.29, 15.33], [5.25, 0.15, 16.67], [2.48, 3.15, 16.75], [0.34, 4.12, 18.04], [3.14, 1.0, 18.13], [5.25, 2.0, 19.49], [2.44, 5.0, 19.52], [0.35, 5.99, 20.87], [3.13, 2.85, 20.91], [5.24, 3.84, 22.21], [2.44, 0.7, 22.34], [5.22, 9.87, 2.74], [2.46, 6.9, 2.87], [0.34, 12.03, 4.17], [3.12, 9.06, 4.21], [5.22, 8.08, 5.55], [2.44, 11.19, 5.6], [0.33, 10.19, 6.98], [3.12, 7.21, 7.02], [5.2, 6.23, 8.36], [2.44, 9.36, 8.41], [0.36, 8.39, 9.69], [3.13, 11.51, 9.83], [2.36, 7.51, 11.23], [5.22, 10.45, 11.24], [3.09, 9.73, 12.63], [0.27, 6.67, 12.52], [2.45, 7.39, 13.79], [5.16, 10.57, 13.88], [0.33, 8.36, 15.25], [3.07, 11.36, 15.29], [5.26, 6.28, 16.68], [2.44, 9.26, 16.75], [0.35, 10.24, 18.13], [3.13, 7.11, 18.08], [5.24, 8.11, 19.46], [2.46, 11.1, 19.52], [0.35, 12.09, 20.87], [3.14, 8.96, 20.91], [5.24, 9.95, 22.21], [2.44, 6.81, 22.34], [1.89, 3.08, 2.25], [4.66, 1.54, 3.28], [3.71, 5.17, 3.64], [0.94, 3.67, 4.67], [1.85, 1.24, 5.1], [4.64, 5.8, 6.09], [3.7, 3.37, 6.5], [0.92, 1.83, 7.48], [1.87, 5.5, 7.9], [4.65, 4.01, 8.95], [3.74, 1.52, 9.26], [0.86, 6.09, 10.31], [4.55, 2.17, 11.57], [3.82, 5.91, 12.36], [0.92, 2.84, 12.93], [1.73, 5.24, 13.52], [4.6, 0.6, 14.45], [3.67, 3.01, 14.79], [0.94, 4.53, 15.79], [1.88, 0.95, 16.21], [4.66, 2.41, 17.2], [3.74, 4.88, 17.58], [0.93, 0.28, 18.59], [1.86, 2.73, 19.0], [4.62, 4.27, 19.99], [3.73, 0.59, 20.42], [0.92, 2.1, 21.43], [1.88, 4.58, 21.8], [4.68, 0.02, 22.84], [1.89, 9.19, 2.25], [4.66, 7.65, 3.28], [3.71, 11.28, 3.64], [0.93, 9.78, 4.67], [1.85, 7.35, 5.1], [4.64, 11.91, 6.08], [3.7, 9.48, 6.49], [0.93, 7.94, 7.47], [1.84, 11.61, 7.9], [4.61, 10.09, 8.9], [3.65, 7.6, 9.31], [0.92, 12.18, 10.27], [1.84, 9.82, 10.7], [4.45, 8.27, 11.64], [3.63, 11.94, 12.24], [0.96, 8.92, 12.97], [6.73, 5.82, 14.16], [3.71, 9.01, 14.8], [0.75, 10.48, 15.89], [1.94, 7.02, 16.09], [4.66, 8.5, 17.11], [3.71, 10.97, 17.57], [0.94, 6.39, 18.58], [1.88, 8.82, 19.01], [4.66, 10.38, 19.96], [3.72, 6.71, 20.4], [0.94, 8.21, 21.44], [1.89, 10.69, 21.8], [4.68, 6.13, 22.83], [1.77, 3.68, 10.63]]}, "run_times": ["search for forms and paths on the learned potential PET-MAD (143 atoms): 1,771 s on 16 vCPUs (AMD EPYC).", "r²SCAN relaxations of forms, paths and saddles in the DFT code, 9 runs (143 atoms): 19 to 73 s each on one H100.", "force constants on the learned potential PET-MAD, from which DFT's optimiser starts, 8 runs (143 atoms): 52 to 202 s each on 8 vCPUs (AMD EPYC, Intel Xeon).", "search for forms and paths on the learned potential PET-MAD, 12 runs (95 to 143 atoms): 3 to 979 s each on 8 vCPUs (AMD EPYC, Intel Xeon).", "r²SCAN single point, with a search for lower electronic states, in the DFT code, 8 runs (143 atoms): 37 to 54 s each on one H100.", "PBEsol stresses of the perfect crystal, for its lattice, in the DFT code (8 atoms): 54 s on 16 vCPUs (AMD EPYC).", "PBEsol single point, with a search for lower electronic states, in the DFT code, 4 runs (143 atoms): 20 to 21 s each on one H100.", "RPBE stresses of the perfect crystal, for its lattice, in the DFT code (8 atoms): 49 s on 16 vCPUs (AMD EPYC).", "RPBE single point, with a search for lower electronic states, in the DFT code, 4 runs (143 atoms): 19 to 20 s each on one H100.", "r²SCAN single point, with a search for lower electronic states, in the DFT code (144 atoms): 32 s on one H200.", "PBEsol single point, with a search for lower electronic states, in the DFT code (144 atoms): 21 s on one H200.", "RPBE single point, with a search for lower electronic states, in the DFT code (144 atoms): 19 s on one H200.", "r²SCAN relaxations of forms, paths and saddles in the DFT code, 13 runs (95 atoms): 143 to 627 s each on 8 vCPUs (AMD EPYC 9755, Intel Xeon, Intel Xeon 6975P-C).", "r²SCAN single point, with a search for lower electronic states, in the DFT code, 7 runs (95 to 96 atoms): 413 to 632 s each on 8 vCPUs (AMD EPYC, AMD EPYC 9755, Intel Xeon 6975P-C).", "PBEsol single point, with a search for lower electronic states, in the DFT code, 3 runs (95 to 96 atoms): 130 to 172 s each on 8 vCPUs (AMD EPYC).", "RPBE single point, with a search for lower electronic states, in the DFT code, 3 runs (95 to 96 atoms): 156 to 249 s each on 8 vCPUs (AMD EPYC, AMD EPYC 9755, Intel Xeon)."]}